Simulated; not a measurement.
{"series": "Single impacts of Ne at 25 eV on bare Si(100), with buckled dimers (p(2×2)), after adding 13.5 F per nm², along the normal", "what_changes": "the aim", "about": "These values are gathered from the members' own records, and the series may have further members that aren't given here. A pair of members is compared in the methods that have both. The methods disagree on it if two put it in opposite orders, each by more than any stated margin, and it's otherwise too close to tell if one is within that margin. Signs are counted likewise. A percentage is null where the mean size is within the margin. Agreement between methods doesn't show that they're right.", "quantities": [{"quantity": "the share of its energy that the projectile takes away, in %", "methods_and_checks": ["Each value is from one trajectory of a neutral atom into a slab at rest, by Born–Oppenheimer dynamics in VASP in the functional that is named. It hasn't been checked against measurements. The periodic cells are small, which can change what leaves and the damage. Such cells were tested against much larger ones with Ar, on a learned potential. Where either cell lost an atom off its top, both lost as many in about 70%. The counts of broken bonds differed by 28% of their mean. Bonds are judged by distance."], "members": [{"member": "a point 0.1 Å from the highest Si atom", "note": "In r²SCAN: The Ne is reflected, and keeps 5.60 eV (22.4% of its energy). Nothing else leaves within 275 fs. Once relaxed, atoms of the slab that have moved by over 1 Å: 2 Si and 4 F (the deepest began 3.5 Å beneath the host's top), of which 1 took a like atom's place (1 with no change of bonds, as when a group turns). The furthest move is 2.97 Å. Bonds between its remaining atoms that are broken: 2 Si–Si and 1 Si–F. New ones: 1 Si–Si and 1 Si–F (1.63 to 2.44 Å).", "r²SCAN": 22.4, "PBEsol": 22.0, "RPBE": 22.8}, {"member": "point 1 of an evenly scattered sequence", "note": "In r²SCAN: The Ne is reflected, and keeps 2.54 eV (10.1% of its energy). Nothing else leaves within 491 fs. Once relaxed, atoms of the slab that have moved by over 1 Å: 4 Si and 9 F (the deepest began 0.5 Å beneath the host's top), of which 3 took a like atom's place (3 with no change of bonds, as when a group turns). The furthest move is 4.14 Å. Bonds between its remaining atoms that are broken: 2 Si–Si and 2 Si–F. New ones: 2 Si–Si and 2 Si–F (1.58 to 2.47 Å). That is only a rearrangement, within 0.2 eV of the untouched slab's energy. Its own record lists a doubt.", "r²SCAN": 10.1}]}, {"quantity": "the projectile's greatest depth beneath the host's highest atom, in Å", "methods_and_checks": ["Each value is from one trajectory of a neutral atom into a slab at rest, by Born–Oppenheimer dynamics in VASP in the functional that is named. It hasn't been checked against measurements."], "members": [{"member": "a point 0.1 Å from the highest Si atom", "r²SCAN": -1.06, "PBEsol": -1.07, "RPBE": -1.08}, {"member": "point 1 of an evenly scattered sequence", "note": "Its own record lists a doubt.", "r²SCAN": -0.41}]}, {"quantity": "the greatest kinetic energy of any of the slab's atoms, in eV", "methods_and_checks": ["Each value is from one trajectory of a neutral atom into a slab at rest, by Born–Oppenheimer dynamics in VASP in the functional that is named. It hasn't been checked against measurements."], "members": [{"member": "a point 0.1 Å from the highest Si atom", "r²SCAN": 8.14, "PBEsol": 7.94, "RPBE": 7.88}, {"member": "point 1 of an evenly scattered sequence", "note": "Its own record lists a doubt.", "r²SCAN": 11.23}]}, {"quantity": "the potential energy at the step with the greatest force on the projectile, in eV", "methods_and_checks": ["Single points in VASP on structures from one r²SCAN trajectory for each member, counted from the slab at rest and the projectile far away. All the methods share those structures, and what an impact leaves is partly chance, so their agreement doesn't make a jump between members a trend. No such energy has been checked against a measurement."], "members": [{"member": "a point 0.1 Å from the highest Si atom", "r²SCAN": 15.31, "r²SCAN+rVV10": 15.22, "PBEsol": 15.11, "RPBE": 16.18}, {"member": "point 1 of an evenly scattered sequence", "note": "Its own record lists a doubt.", "r²SCAN": 9.46, "r²SCAN+rVV10": 9.4, "PBEsol": 9.09, "RPBE": 9.72}], "agreement": {"margin": 0.2, "all methods": {"on_each_member's_sign": {"agree": 2, "disagree": 0}, "on_each_pair's_order": {"agree": 1, "disagree": 0}}, "r²SCAN+rVV10 against r²SCAN": {"on_each_member's_sign": {"agree": 2, "disagree": 0}, "on_each_pair's_order": {"agree": 1, "disagree": 0}, "mean_difference": -0.075, "mean_absolute_difference_as_percent_of_the_mean_size": 0.6, "mean_absolute_difference_in_changes_between_members_as_percent_of_their_mean_size": 0.5}, "PBEsol against r²SCAN": {"on_each_member's_sign": {"agree": 2, "disagree": 0}, "on_each_pair's_order": {"agree": 1, "disagree": 0}, "mean_difference": -0.285, "mean_absolute_difference_as_percent_of_the_mean_size": 2.3, "mean_absolute_difference_in_changes_between_members_as_percent_of_their_mean_size": 2.9}, "RPBE against r²SCAN": {"on_each_member's_sign": {"agree": 2, "disagree": 0}, "on_each_pair's_order": {"agree": 1, "disagree": 0}, "mean_difference": 0.565, "mean_absolute_difference_as_percent_of_the_mean_size": 4.6, "mean_absolute_difference_in_changes_between_members_as_percent_of_their_mean_size": 10.4}}}, {"quantity": "the lasting energy of the relaxed slab and of all that left it, in eV"}]}